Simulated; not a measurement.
{"subject": "Segregation of Pd to the (11-21)[1-100] symmetric tilt boundary of Ru (hcp)", "series": ["Guests at the (11-21)[1-100] symmetric tilt boundary of Ru (hcp), in which the guest changes", "Pd at the grain boundaries of Ru (hcp), in which the boundary changes", "Pd at the (11-21)[1-100] symmetric tilt boundary of hcp metals, in which the host changes"], "method": "Plane-wave PAW r²SCAN, at a cutoff of 450 eV, with no spin–orbit coupling, zero-point energy or entropy. The periodic cell has 160 sites and one guest for every 0.84 nm² of the boundary, 9.4 Å from its images. Its size is fixed, and its second boundary, whose atoms are held, is 12.9 Å away. The learned potential PET-MAD proposed forms at the boundary from 21 starts. r²SCAN relaxed 6 of those forms, mostly the likeliest to be lowest. The perfect crystal, in a cell of 96 sites, was searched likewise. The starts had the guest both on sites and in holes, and an atom that it replaces goes to the perfect crystal. A guest beside a vacancy wasn't tried, and a large one may lie lower there. Relaxations ran to 0.015 eV/Å, looser than the program's default, on 5 k-points with a Gaussian smearing of 0.25 eV. Each energy is a single point on 29 k-points, at a smearing of 0.15 eV, with a search for lower electronic states, extrapolated to no smearing. In those the program solves a few k-points and interpolates to the rest, which isn't its default, and the search's trials take a coarser mesh. The other cells' meshes are about as dense. The other methods are such single points on r²SCAN's lowest structures, scaled to their own volume of Ru: PBEsol (360 eV, lengths × 0.9954) and RPBE (360 eV, lengths × 1.0116). Neighbours are an element's atoms up to 1.25 times as far as its nearest. A segregation energy is a form's energy less that of the guest's lowest form in the perfect crystal, so a negative one means that the boundary binds it. Whether the guest would dissolve or precipitate isn't tested.", "known_errors": "In our tests on 14 cases in metals, twice the area moved the lowest segregation energy by 0.04 eV on average (6% of the mean size, and at most 0.20 eV), and the change in the work of separation by 0.05 eV on average (5% of the mean size, and at most 0.39 eV). Harder searches on other potentials found a form over 0.05 eV lower, in the bulk or at the boundary, in none of 40 random cases, and on the faces in 1 of 40.", "lab_check": "This sort missed its lab check, of segregation energies in metals. Differences between guests' enthalpies in one metal were off by 0.43 eV, or 139% of their measured size. The median of three of our higher-energy boundaries stood for a polycrystal. Ours is the lowest site's energy at 0 K, while a measurement is made hot, and averages over many sites.", "clean_boundary": {"method": "r²SCAN", "crystal": "hcp", "disorientation_deg": 35.21, "energy_J_m2": 0.995, "excess_volume_A": 0.05, "work_of_separation_J_m2": 6.13, "roomiest_hole_radius_A": 1.89, "roomiest_hole_radius_in_the_bulk_A": 1.89, "repeat_in_coincidence_cells": 1, "found_by": "A search of 2,897 trials on interatomic potentials, ranked by the learned PET-MAD, varied the grains' slide, the boundary's number of atoms and its repeat, at the crystal's composition. r²SCAN relaxed the lowest candidates, and this is the lowest of those that ended soundly, or the simplest that ties with it."}, "in_the_perfect_crystal": [{"form": "in place of Ru", "r²SCAN": {"site_without_the_guest": {"neighbours": "12 Ru at a mean 2.67 Å", "Voronoi_volume_A3": 13.5}, "guest_to_neighbours_A": {"Ru": [2.67, 2.67, 2.67, 2.67, 2.67, 2.67, 2.72, 2.72, 2.72, 2.72, 2.72, 2.72]}, "guest_Voronoi_volume_A3": 13.9, "largest_move_of_the_host_A": 0.03, "guest_Bader_charge_e": -0.28}}], "at_the_boundary": [{"form": "in place of Ru, 0.7 Å from the plane", "such_places_per_nm2": 9.55, "r²SCAN": {"site_without_the_guest": {"neighbours": "12 Ru at a mean 2.71 Å", "Voronoi_volume_A3": 13.7}, "guest_to_neighbours_A": {"Ru": [2.57, 2.61, 2.62, 2.67, 2.69, 2.69, 2.7, 2.7, 2.71, 2.78, 2.96, 3.08]}, "guest_Voronoi_volume_A3": 14.2, "largest_move_of_the_host_A": 0.07, "guest_Bader_charge_e": -0.29, "segregation_energy_eV": -0.27}}, {"form": "in place of Ru, 1.3 Å from the plane (the roomiest site)", "such_places_per_nm2": 9.55, "r²SCAN": {"site_without_the_guest": {"neighbours": "12 Ru at a mean 2.70 Å", "Voronoi_volume_A3": 13.7}, "guest_to_neighbours_A": {"Ru": [2.6, 2.61, 2.62, 2.68, 2.68, 2.7, 2.7, 2.71, 2.71, 2.73, 2.92, 3.12]}, "guest_Voronoi_volume_A3": 14.2, "largest_move_of_the_host_A": 0.09, "guest_Bader_charge_e": -0.28, "segregation_energy_eV": -0.27}}, {"form": "in place of Ru, on the plane", "such_places_per_nm2": 4.77, "r²SCAN": {"site_without_the_guest": {"neighbours": "12 Ru at a mean 2.70 Å", "Voronoi_volume_A3": 13.7}, "guest_to_neighbours_A": {"Ru": [2.61, 2.61, 2.64, 2.64, 2.65, 2.65, 2.73, 2.73, 2.81, 2.81, 2.88, 2.89]}, "guest_Voronoi_volume_A3": 14.1, "largest_move_of_the_host_A": 0.04, "guest_Bader_charge_e": -0.31, "segregation_energy_eV": -0.25}}, {"form": "in place of Ru, 1.9 Å from the plane", "such_places_per_nm2": 9.55, "r²SCAN": {"site_without_the_guest": {"neighbours": "12 Ru at a mean 2.68 Å", "Voronoi_volume_A3": 13.6}, "guest_to_neighbours_A": {"Ru": [2.62, 2.65, 2.66, 2.68, 2.7, 2.7, 2.71, 2.71, 2.75, 2.75, 2.78, 2.86]}, "guest_Voronoi_volume_A3": 14.1, "largest_move_of_the_host_A": 0.1, "guest_Bader_charge_e": -0.29, "segregation_energy_eV": -0.15}}, {"form": "in place of Ru, 2.6 Å from the plane (the tightest site)", "such_places_per_nm2": 9.55, "r²SCAN": {"site_without_the_guest": {"neighbours": "12 Ru at a mean 2.67 Å", "Voronoi_volume_A3": 13.4}, "guest_to_neighbours_A": {"Ru": [2.65, 2.67, 2.67, 2.67, 2.68, 2.69, 2.7, 2.72, 2.73, 2.74, 2.75, 2.75]}, "guest_Voronoi_volume_A3": 13.9, "largest_move_of_the_host_A": 0.08, "guest_Bader_charge_e": -0.29, "segregation_energy_eV": -0.09}}, {"form": "in place of Ru, 3.2 Å from the plane", "such_places_per_nm2": 9.55, "r²SCAN": {"site_without_the_guest": {"neighbours": "12 Ru at a mean 2.67 Å", "Voronoi_volume_A3": 13.4}, "guest_to_neighbours_A": {"Ru": [2.65, 2.65, 2.66, 2.67, 2.68, 2.69, 2.7, 2.71, 2.71, 2.73, 2.74, 2.76]}, "guest_Voronoi_volume_A3": 13.9, "largest_move_of_the_host_A": 0.06, "guest_Bader_charge_e": -0.28, "segregation_energy_eV": -0.03}}], "lowest_form": {"segregation_energy_eV": {"r²SCAN": -0.27, "PBEsol": -0.26, "RPBE": -0.25}, "agreement": "The methods agree on the sign. In r²SCAN, PBEsol and RPBE the boundary binds the guest. They span 0.02 eV, or 7% of the largest."}, "cohesion": {"method": "The cell is parted at the weakest cut that was found for the clean boundary (others may be as weak) by 13 Å of vacuum, with a dipole correction, and relaxed. The change in the work of separation is the guest's energy on the faces less that in its lowest form at the boundary (Rice and Wang's measure), so a positive one strengthens it and a negative one embrittles it. This is ideal brittle parting, with no plasticity, and it matters only as far as the guest gathers there. r²SCAN relaxed 3 of the potential's forms on the faces.", "lab_check": "This sort passed its lab check, of the sign of a guest's effect on cohesion in metals. Most of those measurements are loose, and the size of the change is unchecked.", "doubts": ["Some of these results are doubtful; see the notes after them."], "with_the_guest_in_its_lowest_form_on_or_just_under_either_face": {"form": "added, 0.8 Å beyond the outermost plane of a face", "r²SCAN": {"guest_to_neighbours_A": {"Ru": [2.66, 2.67, 2.7, 2.71, 2.73, 2.76]}, "largest_move_of_the_host_A": 0.05, "guest_Bader_charge_e": -0.27, "change_in_work_function_eV": 0.07, "segregation_energy_eV": -1.39}, "change_in_work_of_separation_eV_per_guest": {"r²SCAN": -1.12, "PBEsol": -1.1, "RPBE": -1.15}, "at_this_coverage": {"r²SCAN": {"J_m2": -0.21, "percent_of_the_clean_work": -3.5}}, "agreement": "The methods agree on the sign. In r²SCAN, PBEsol and RPBE it lowers the work of separation of the boundary. They span 0.05 eV, or 4% of the largest."}, "with_the_guest_left_where_that_cut_finds_it": {"form": "in place of Ru, in the outermost plane of a face", "r²SCAN": {"site_without_the_guest": {"neighbours": "6 Ru at a mean 2.59 Å"}, "guest_to_neighbours_A": {"Ru": [2.64, 2.67, 2.68, 2.71, 2.73, 2.73]}, "largest_move_of_the_host_A": 0.07, "guest_Bader_charge_e": -0.24, "change_in_work_function_eV": 0.05, "segregation_energy_eV": -1.39}, "change_in_work_of_separation_eV_per_guest": {"r²SCAN": -1.12, "PBEsol": -1.13, "RPBE": -1.16}, "at_this_coverage": {"r²SCAN": {"J_m2": -0.21, "percent_of_the_clean_work": -3.5}}, "agreement": "The methods agree on the sign. In r²SCAN, PBEsol and RPBE it lowers the work of this parting, which isn't the easiest. They span 0.04 eV, or 3% of the largest."}, "notes_on_the_results": {"doubts": ["In r²SCAN, on the faces, the cell without the guest is magnetic, which may be an artefact."]}}, "structure": {"about": "The lowest form at the boundary, relaxed in r²SCAN, in Å, from the guest outwards. The boundary is normal to z.", "cell": [[9.367, 0.0, 0.0], [-4.684, 8.943, 0.0], [0.0, 0.0, 25.881]], "atoms": "Pd 0.00 0.00 0.00; Ru -2.16 0.02 1.40; Ru 1.46 2.05 -0.67; Ru 1.33 -2.16 0.66; Ru 2.31 -0.43 -1.27; Ru -0.92 1.64 -1.92; Ru -0.91 -2.46 -0.61; Ru -1.10 2.35 0.72; Ru -0.09 -0.83 -2.57; Ru 0.28 -0.40 2.67; Ru -2.43 -0.45 -1.29; Ru 2.59 0.00 1.42; Ru 1.13 2.05 2.01; Ru -1.23 -2.41 2.05; Ru 1.46 1.20 -3.20; Ru 1.44 -2.85 -1.93; Ru -3.24 2.02 -0.66; Ru -1.22 1.64 3.30; Ru -3.37 -2.14 0.66; Ru -0.06 4.04 -1.25; Ru 1.12 -2.84 3.30; Ru -2.04 -0.80 3.95; Ru 3.78 1.63 -1.91; Ru 3.77 -2.45 -0.62; Ru -3.57 2.05 2.03; Ru 2.24 -1.24 -3.85; Ru -0.88 0.79 -4.50; Ru 4.65 0.01 -0.02; Ru -0.88 -3.27 -3.20; Ru 0.23 -4.45 1.41; Ru 3.45 -2.43 2.06; Ru -3.22 1.21 -3.21; Ru -2.44 -1.24 -3.86; Ru 2.64 -0.81 3.95; Ru 1.09 1.22 4.58; Ru 2.26 3.65 -2.56; Ru -0.10 3.23 -3.85; Ru 3.46 1.64 3.31; Ru -2.37 4.47 -0.03; Ru -2.43 3.65 -2.56; Ru -4.42 -0.40 2.63; Ru -2.07 4.05 2.64; Ru 4.61 -0.82 -2.54; Ru 0.31 -1.22 5.22; Ru -0.09 -1.64 -5.13; Ru 0.30 3.67 3.93; Ru -1.26 -3.26 4.58; Ru 3.81 0.79 -4.49; Ru -3.60 1.21 4.58; Ru 3.81 -3.27 -3.19; Ru 1.46 0.39 -5.78; Ru 1.46 -3.68 -4.50; Ru -1.25 0.80 5.89; Ru -5.77 2.34 0.71; Ru 2.25 2.82 -5.14; Ru -2.44 2.82 -5.15; Ru -4.74 4.05 -1.25; Ru -2.03 3.24 5.23; Ru 3.43 -3.26 4.59; Ru -3.22 0.38 -5.78; Ru 2.65 3.24 5.23; Ru 4.92 -4.44 1.41; Ru -0.09 2.42 -6.42; Ru 3.43 0.80 5.89; Ru -4.78 3.23 -3.85; Ru -4.38 3.67 3.94; Ru 1.09 -3.67 5.88; Ru 6.12 -2.86 -1.93; Ru -2.03 -1.64 6.53; Ru 4.59 -1.65 -5.14; Ru 2.25 -2.05 -6.42; Ru -0.88 -0.02 -7.06; Ru 0.31 2.84 6.53; Ru -0.88 -4.08 -5.78; Ru -2.44 -2.05 -6.42; Ru 2.65 -1.64 6.53; Ru 5.81 -2.83 3.30; Ru 1.09 0.39 7.16; Ru 4.99 -1.22 5.23; Ru 3.80 -0.02 -7.06; Ru -3.59 0.39 7.16; Ru 3.80 -4.08 -5.78; Ru 0.31 -2.04 7.80; Ru -0.10 -2.46 -7.72; Ru 2.24 2.01 -7.71; Ru 7.00 -4.47 -0.03; Ru -6.76 4.06 2.64; Ru -2.44 2.01 -7.71; Ru -1.25 -4.08 7.17; Ru -4.38 2.83 6.53; Ru -4.78 2.42 -6.42; Ru -2.04 2.43 7.80; Ru 6.15 -3.69 -4.50; Ru 1.46 4.45 -7.06; Ru 1.47 -0.43 -8.36; Ru -1.25 -0.01 8.44; Ru 2.65 2.43 7.80; Ru 3.44 -4.08 7.16; Ru -3.22 4.45 -7.06; Ru -3.22 -0.43 -8.36; Ru 5.77 -3.67 5.88; Ru 3.43 -0.01 8.44; Ru -0.09 1.59 -9.00; Ru 4.59 -2.46 -7.71; Ru 0.31 2.02 9.09; Ru -0.88 4.04 -8.36; Ru 4.99 -2.04 7.80; Ru 1.09 4.46 8.44; Ru -2.03 -2.46 9.09; Ru 2.25 -2.88 -9.00; Ru -0.91 -0.86 -9.64; Ru -2.43 -2.88 -9.00; Ru 2.65 -2.46 9.09; Ru 1.09 -0.43 9.75; Ru -3.59 4.46 8.44; Ru -4.37 2.02 9.09; Ru -4.78 1.59 -9.00; Ru 3.78 -0.86 -9.64; Ru 1.43 3.62 -9.64; Ru -3.60 -0.43 9.75; Ru 2.29 1.20 -10.30; Ru -1.25 4.05 9.75; Ru -2.40 1.20 -10.30; Ru -2.04 1.59 10.38; Ru 0.31 -2.88 10.38; Ru -3.25 3.62 -9.64; Ru -0.05 -3.27 -10.30; Ru -5.56 4.04 -8.36; Ru 2.65 1.59 10.38; Ru 1.44 -1.26 -10.91; Ru -1.22 -0.85 11.03; Ru -0.91 3.21 -10.91; Ru -3.25 -1.26 -10.91; Ru -0.03 0.77 -11.53; Ru 3.46 -0.85 11.03; Ru 1.12 3.62 11.03; Ru 0.27 1.20 11.69; Ru 4.63 -3.27 -10.30; Ru 4.99 -2.88 10.39; Ru -5.94 4.05 9.75; Ru -3.56 3.62 11.03; Ru -2.07 -3.27 11.69; Ru 2.31 -3.70 -11.53; Ru -2.37 -3.70 -11.53; Ru -1.06 -1.56 -12.25; Ru 1.12 -1.26 12.29; Ru 2.61 -3.27 11.69; Ru -4.71 0.77 -11.53; Ru -4.41 1.20 11.69; Ru 1.28 2.91 -12.25; Ru -5.59 3.21 -10.91; Ru -1.22 3.21 12.29; Ru -3.56 -1.26 12.29; Ru 3.62 -1.56 -12.25; Ru -3.40 2.91 -12.25; Ru -2.10 0.77 12.91; Ru 2.59 0.77 12.91; Ru 0.25 -3.70 12.91; Ru -5.90 3.21 12.29; Ru 4.93 -3.70 12.91"}, "run_times": ["relaxations with the learned potential PET-MAD, which propose the guest's sites, 3 runs (96 to 160 atoms): 105 to 278 s each on 16 vCPUs (AMD EPYC, Intel Xeon).", "r²SCAN relaxation, 4 runs (96 to 97 atoms): 79 to 325 s each on 8 vCPUs (AMD EPYC).", "r²SCAN single point, with a search for lower electronic states, in the DFT code, 2 runs (96 atoms): 659 to 1,659 s each on 8 vCPUs (AMD EPYC, Intel Xeon).", "PBEsol stresses of the perfect crystal, for its lattice, in the DFT code (2 atoms): 13 s on 16 vCPUs (AMD EPYC).", "PBEsol single point, with a search for lower electronic states, in the DFT code, 2 runs (96 atoms): 295 to 1,427 s each on 8 vCPUs (AMD EPYC, Intel Xeon).", "RPBE stresses of the perfect crystal, for its lattice, in the DFT code (2 atoms): 13 s on 16 vCPUs (AMD EPYC).", "RPBE single point, with a search for lower electronic states, in the DFT code, 2 runs (96 atoms): 255 to 432 s each on 8 vCPUs (AMD EPYC).", "r²SCAN relaxation, 3 runs (160 atoms): 11 to 89 s each on one H200.", "r²SCAN relaxation, 7 runs (160 atoms): 232 to 506 s each on 16 vCPUs (AMD EPYC, Intel Xeon).", "r²SCAN single point, with a search for lower electronic states, in the DFT code, 3 runs (160 atoms): 60 to 249 s each on one H200.", "r²SCAN single point, with a search for lower electronic states, in the DFT code, 6 runs (160 atoms): 1,196 to 3,062 s each on 16 vCPUs (AMD EPYC, Intel Xeon).", "PBEsol single point, with a search for lower electronic states, in the DFT code, 3 runs (160 to 161 atoms): 41 to 42 s each on one H100.", "PBEsol single point, with a search for lower electronic states, in the DFT code, 2 runs (160 atoms): 25 to 104 s each on one H200.", "RPBE single point, with a search for lower electronic states, in the DFT code, 4 runs (160 to 161 atoms): 30 to 56 s each on one H100.", "r²SCAN relaxation, 6 runs (160 to 161 atoms): 41 to 88 s each on one H100.", "r²SCAN single point, with a search for lower electronic states, in the DFT code, 4 runs (160 to 161 atoms): 245 to 370 s each on one H100.", "RPBE single point, with a search for lower electronic states, in the DFT code (160 atoms): 42 s on one H200."]}